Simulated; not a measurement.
{"material": "F-43m InSb(100) on Cmce Ta₃I₇(001)", "family": "junctions of semiconductors and insulators", "design": {"substrate": "Ta3I7", "film": "InSb", "fit": 1}, "method": "One abrupt interface between two stoichiometric slabs in vacuum, at 0 K, with the film strained to the substrate. Indices are on the axes of each space group's standard setting. Each crystal was relaxed beforehand in r²SCAN+rVV10 in VASP. The learned potential PET-MAD ranked its faces and endings, and with D3 chose the arrangement, and but for magnetic metals and some other magnets set the film's thinning and inner displacements and each slab's far face, which DFT holds as they are. r²SCAN+rVV10 in our DFT code (PAW, 480 eV, dipole correction) relaxed up to 6 Å on each side of the interface, and the same atoms of each slab alone, for up to three pairs of endings. The values are those of the pair with the highest work of separation less the cost of its two cuts, which is the potential's less what the bare slabs gain in DFT. Band edges are those of the unstrained bulk crystals in HSE06, plus any spin–orbit shift from r²SCAN in VASP, lined up by the atoms' potentials in each slab's middle, and followed to the interface along any field there.", "check_against_measurements": {"summary": "The valence offsets were compared with published measurements on 103 pairs, whatever face was measured, and the conduction offsets on 40, many of them derived from measured gaps. They were 0.91 and 0.93 eV off (root mean square). Half of the valence offsets were within 0.38 eV, but 19 missed by over 1 eV, and the worst by 3.9 eV. Sorted afterwards, those with a face that is said to be made neutral by a partly filled plane, or with a warning of a field, did no better than predicting no change, and those with a gap of over 6 eV were about 1.2 eV off. The work and the dipole are unchecked. About a fifth of the library was added after this comparison: most of its magnets, ordered alloys and semimetals, every crystal of over 24 atoms, and those with Pr, Nd or a noble gas.", "properties": {"valence offset": {"bar": "missed, with a mean error in a change of 0.92 eV, against a bar of 0.35 and 1.76 for predicting no change", "least_change_taken_as_resolved": "0.95 eV"}, "conduction offset": {"bar": "missed, with a mean error in a change of 0.70 eV, against a bar of 0.35 and 1.42 for predicting no change", "least_change_taken_as_resolved": "0.95 eV"}}}, "known_limit": "Our DFT code often warns that a k-mesh, which is shifted off Γ, lacks the crystal's symmetry. For 107 bulk crystals with that warning, the HSE06 gaps were within 0.1 eV of VASP's. Its effect on the slabs is untested.", "warnings": ["Only those faces of Ta₃I₇ that have small cells were tried, so it may have one of lower energy.", "Nothing tests how far the two crystals would react in time, or whether this interface could be grown. Other faces, endings or oxygen contents can give very different values."], "caution": "Some of these results are doubtful; see the notes after them.", "substrate": {"formula": "Ta3I7", "space_group": "Cmce", "lattice_lengths_A": [15.132, 14.595, 12.597], "face": "(001)", "cells_in_the_ending": 1, "outer_planes_before_relaxing": "I₂, I₂ at 0.3 Å, Ta₂ at 2.0 Å, Ta at 2.4 Å (the cut goes through a plane of I₅, and leaves it partly filled, with I₂)", "on_the_relaxed_bare_face": "each element's outermost atom lies at a depth of 0.0 Å for I and 2.0 Å for Ta", "hse06_gap_eV": 1.24, "r2scan_rvv10_gap_without_spin_orbit_coupling_eV": 0.93, "spin_orbit_coupling_included": true, "bare_ionisation_energy_eV": 5.57, "bare_electron_affinity_eV": 4.32}, "film": {"formula": "InSb", "space_group": "F-43m", "lattice_lengths_A": [6.528, 6.528, 6.528], "face": "(100)", "cells_in_the_ending": 2, "outer_planes_before_relaxing": "In, Sb₂ at 1.6 Å", "on_the_relaxed_bare_face": "each element's outermost atom lies at a depth of 0.0 Å for In and 0.1 Å for Sb", "note": "The lattice lengths are the unstrained crystal's, and the bare levels the strained film's.", "hse06_gap_eV": 0.09, "r2scan_rvv10_gap_without_spin_orbit_coupling_eV": 0.09, "spin_orbit_coupling_included": true, "bare_ionisation_energy_eV": 4.4, "bare_electron_affinity_eV": 4.31}, "fit": "10 cells of InSb(100) on 2 of Ta₃I₇(001), with [02-1] along [010], in 220.8 Å² and 300 atoms; the film is strained by +3.7% and +0.0% in the plane and −2.1% along its normal", "values": {"valence_offset_eV": 1.09, "conduction_offset_eV": -0.06, "work_of_separation_J_per_m2": 0.2, "shortest_distance_across_A": 3.0, "interface_dipole_eV": -0.08, "alignment": "between types I and II, as the two conduction edges are nearly level"}, "standard_errors": {}, "definitions": {"valence_offset_eV": "The film's valence edge less the substrate's.", "conduction_offset_eV": "The film's conduction edge less the substrate's.", "work_of_separation_J_per_m2": "The energy to part the interface into two relaxed slabs, with the film still strained.", "shortest_distance_across_A": "The shortest distance between an atom of the substrate and one of the film.", "interface_dipole_eV": "How far joining raises the film's levels against the substrate's, from where a common vacuum level puts them."}, "search": ["the learned potential PET-MAD, with D3's dispersion, relaxed 32 placings of 2 pairs of endings, and has a work of separation of 0.26 J/m² for this one", "Ta₃I₇ ends, before relaxing and in one cell of its face, in I₂, I₂ at 0.3 Å, Ta₂ at 2.0 Å, Ta at 2.4 Å (the cut goes through a plane of I₅, and leaves it partly filled, with I₂)", "InSb(100) is made neutral by a partly filled outer plane, and ends, before relaxing and in 2 cells of its face, in In, Sb₂ at 1.6 Å"], "other_endings": ["in the same DFT with InSb ending in Sb, In₂ at 1.6 Å, which ranks 0.09 J/m² behind: valence offset +0.31 eV, conduction offset −0.84 eV, dipole −0.13 eV and work of separation 0.37 J/m², with a bare ionisation energy of 5.12 eV for InSb and In–I nearest across (its joined cell's furthest atom, of In, moved 2.64 Å; less sure, for next to no gap in the joined cell and a rearranged joined cell)"], "bonding": "shortest distance across 3.00 Å (In–I, the film's atom first); contacts within 1.17 times their covalent radii and 0.7 Å of both atoms' shortest: In–I 0.9 per nm² at 3.00–3.05 Å", "structure": {"cell_A": [[-10.132, 10.505, 0.0], [-10.891, -10.505, 0.0], [0.0, 0.0, 61.44]], "symbols": "I I I I Ta Ta Ta I I I I I I Ta Ta Ta I I I I I I I I Ta Ta Ta I I I I I I Ta Ta Ta I I I I I I I I Ta Ta Ta I I I I I I Ta Ta Ta I I I I I I I I Ta Ta Ta I I I I I I Ta Ta Ta I I I I I I I I Ta Ta Ta I I I I I I Ta Ta Ta I I I I I I I I Ta Ta Ta I I I I I I Ta Ta Ta I I I I I I I I Ta Ta Ta I I I I I I Ta Ta Ta I I I I I I I I Ta Ta Ta I I I I I I Ta Ta Ta I I I I In Sb Sb In In Sb Sb In In Sb Sb In In Sb Sb In In Sb Sb In In Sb Sb In In Sb Sb In In Sb Sb In In Sb Sb In In Sb Sb In In Sb Sb In In Sb Sb In In Sb Sb In In Sb Sb In In Sb Sb In In Sb Sb In In Sb Sb In In Sb Sb In In Sb Sb In In Sb Sb In In Sb Sb In In Sb Sb In In Sb Sb In In Sb Sb In In Sb Sb In In Sb Sb In In Sb Sb In In Sb Sb In In Sb Sb In In Sb Sb In In Sb Sb In In Sb Sb In In Sb Sb In In Sb Sb In In Sb Sb In", "substrate_atoms": 160, "positions_from_the_learned_potential_A": [[-19.55, -1.35, 6.88], [-11.78, -3.91, 7.08], [-10.06, 2.34, 7.21], [-12.85, -0.25, 7.21], [-11.08, -1.68, 8.88], [-8.94, 0.48, 8.98], [-1.07, 1.11, 9.32], [-9.12, 6.82, 10.07], [-17.33, -1.05, 9.98], [-13.31, -2.69, 10.23], [-7.66, 2.67, 10.17], [-11.87, -6.8, 10.42], [-3.66, 1.13, 10.44], [-9.07, 9.4, 11.16], [-9.95, 1.66, 11.58], [-12.19, -0.51, 11.57], [-6.44, 6.67, 13.19], [-10.87, -2.3, 13.27], [-8.2, 0.28, 13.27], [-9.22, 4.11, 13.39], [-14.66, -1.14, 13.39], [-5.43, 2.95, 13.51], [-13.64, -4.98, 13.51], [-1.37, 1.42, 13.59], [-15.39, -3.61, 15.22], [-6.73, 4.75, 15.22], [-4.0, 4.15, 15.62], [-16.93, -1.55, 16.37], [-8.73, 6.36, 16.37], [-13.16, -2.55, 16.54], [-7.87, 2.55, 16.54], [-4.09, 1.55, 16.72], [-12.3, -6.36, 16.72], [-17.02, -4.15, 17.46], [-5.63, 3.61, 17.87], [-14.29, -4.75, 17.87], [-19.65, -1.42, 19.49], [-15.6, -2.95, 19.57], [-7.38, 4.98, 19.57], [-11.8, -4.11, 19.69], [-6.36, 1.14, 19.69], [-10.15, 2.3, 19.81], [-12.82, -0.28, 19.81], [-3.7, 3.83, 19.89], [-11.08, -1.64, 21.52], [-8.85, 0.51, 21.52], [-1.06, 1.1, 21.92], [-9.15, 6.81, 22.66], [-17.36, -1.11, 22.66], [-13.31, -2.7, 22.84], [-7.71, 2.7, 22.84], [-11.87, -6.81, 23.02], [-3.66, 1.11, 23.02], [-19.96, -1.1, 23.76], [-9.95, 1.64, 24.16], [-12.18, -0.51, 24.16], [-6.44, 6.67, 25.79], [-10.87, -2.3, 25.87], [-8.2, 0.28, 25.87], [-9.22, 4.11, 25.99], [-14.66, -1.14, 25.99], [-5.43, 2.95, 26.11], [-13.64, -4.98, 26.11], [-1.37, 1.42, 26.19], [-15.38, -3.61, 27.82], [-6.74, 4.74, 27.81], [-4.01, 4.12, 28.21], [-16.9, -1.56, 29.04], [-8.73, 6.38, 28.96], [-13.11, -2.6, 29.25], [-7.88, 2.54, 29.13], [-4.08, 1.52, 29.32], [-12.25, -6.36, 29.35], [-6.12, 6.31, 30.06], [-5.64, 3.57, 30.45], [-14.36, -4.83, 30.38], [-15.44, -3.03, 32.27], [-7.4, 4.95, 32.16], [-6.67, 1.2, 32.3], [-14.39, -6.82, 32.39], [-9.03, -1.35, 6.88], [-11.4, 6.6, 7.08], [-10.44, -8.16, 7.21], [-2.34, -0.25, 7.21], [-10.7, 8.82, 8.88], [-19.45, 0.48, 8.98], [-11.59, 1.11, 9.32], [-9.5, -3.69, 10.07], [-6.82, -1.05, 9.98], [-2.8, -2.69, 10.23], [-18.18, 2.67, 10.17], [-11.49, 3.7, 10.42], [-14.17, 1.13, 10.44], [-9.45, -1.11, 11.16], [-10.33, -8.85, 11.58], [-1.67, -0.51, 11.57], [-6.82, -3.83, 13.19], [-10.49, 8.2, 13.27], [-18.71, 0.28, 13.27], [-9.6, -6.4, 13.39], [-4.15, -1.14, 13.39], [-15.94, 2.95, 13.51], [-13.26, 5.53, 13.51], [-11.88, 1.42, 13.59], [-4.88, -3.61, 15.22], [-7.11, -5.76, 15.22], [-14.51, 4.15, 15.62], [-6.42, -1.55, 16.37], [-9.11, -4.14, 16.37], [-2.65, -2.55, 16.54], [-8.25, -7.95, 16.54], [-14.6, 1.55, 16.72], [-11.92, 4.14, 16.72], [-6.51, -4.15, 17.46], [-16.14, 3.61, 17.87], [-13.91, 5.76, 17.87], [-9.14, -1.42, 19.49], [-5.09, -2.95, 19.57], [-7.76, -5.53, 19.57], [-11.42, 6.4, 19.69], [-16.87, 1.14, 19.69], [-10.53, -8.2, 19.81], [-2.31, -0.28, 19.81], [-14.21, 3.83, 19.89], [-10.7, 8.86, 21.52], [-19.36, 0.51, 21.52], [-11.58, 1.1, 21.92], [-9.53, -3.7, 22.66], [-6.85, -1.11, 22.66], [-2.8, -2.7, 22.84], [-8.09, -7.8, 22.84], [-11.49, 3.7, 23.02], [-14.17, 1.11, 23.02], [-9.45, -1.1, 23.76], [-10.33, -8.86, 24.16], [-1.66, -0.51, 24.16], [-6.82, -3.83, 25.79], [-10.49, 8.2, 25.87], [-18.71, 0.28, 25.87], [-9.6, -6.4, 25.99], [-4.15, -1.14, 25.99], [-15.94, 2.95, 26.11], [-13.26, 5.53, 26.11], [-11.88, 1.42, 26.19], [-4.88, -3.58, 27.8], [-7.14, -5.75, 27.8], [-14.55, 4.16, 28.23], [-6.41, -1.51, 28.95], [-9.12, -4.06, 28.87], [-12.73, 7.93, 29.24], [-8.3, -7.92, 29.15], [-14.67, 1.57, 29.39], [-11.92, 4.18, 29.4], [-6.52, -4.1, 30.0], [-16.21, 3.66, 30.49], [-14.03, 5.74, 30.4], [-5.02, -2.94, 32.22], [-7.97, -5.37, 32.08], [-17.08, 1.46, 32.49], [-14.15, 3.86, 32.44], [-6.98, -3.83, 54.53], [-10.45, -7.7, 54.55], [-15.97, 4.24, 54.56], [-1.54, 1.42, 52.91], [-8.14, -6.98, 52.91], [-17.31, 1.42, 51.25], [-9.1, -4.87, 51.25], [-6.97, -3.82, 49.7], [-11.26, -5.93, 49.7], [-10.28, -8.03, 48.07], [-16.13, 4.58, 48.07], [-1.53, 1.43, 46.51], [-8.14, -6.98, 46.51], [-17.3, 1.43, 44.88], [-9.12, -4.87, 44.88], [-19.44, 0.38, 43.31], [-11.26, -5.93, 43.31], [-10.28, -8.03, 41.68], [-16.13, 4.58, 41.68], [-1.53, 1.43, 40.11], [-8.14, -6.98, 40.11], [-17.33, 1.41, 38.53], [-9.15, -4.88, 38.5], [-19.45, 0.44, 36.86], [-15.15, 2.42, 37.0], [-10.47, -8.12, 35.13], [-15.81, 4.73, 35.49], [-7.88, -7.25, 34.67], [-4.65, 2.47, 54.53], [-8.12, -1.39, 54.55], [-3.51, 0.04, 54.56], [-10.1, -2.78, 52.91], [-5.81, -0.68, 52.91], [-4.85, -2.78, 51.25], [-6.77, 1.43, 51.25], [-4.64, 2.48, 49.7], [-8.93, 0.38, 49.7], [-7.95, -1.72, 48.07], [-3.67, 0.38, 48.07], [-10.09, -2.77, 46.51], [-5.81, -0.67, 46.51], [-4.84, -2.77, 44.88], [-6.79, 1.43, 44.88], [-6.97, -3.82, 43.31], [-8.93, 0.38, 43.31], [-7.95, -1.72, 41.68], [-3.67, 0.38, 41.68], [-10.09, -2.77, 40.11], [-5.81, -0.67, 40.11], [-4.86, -2.77, 38.52], [-6.76, 1.43, 38.52], [-7.05, -3.73, 36.94], [-2.76, -1.71, 36.91], [-8.17, -1.8, 35.15], [-3.32, 0.52, 35.23], [-5.84, -0.41, 34.6], [-10.88, 4.57, 54.53], [-14.35, 0.71, 54.55], [-9.74, 2.14, 54.56], [-16.33, -0.68, 52.91], [-12.04, 1.43, 52.91], [-11.08, -0.68, 51.25], [-13.0, 3.53, 51.25], [-10.88, 4.58, 49.7], [-15.16, 2.48, 49.7], [-14.18, 0.38, 48.07], [-9.9, 2.48, 48.07], [-16.32, -0.67, 46.51], [-12.04, 1.43, 46.51], [-11.07, -0.67, 44.88], [-13.02, 3.53, 44.88], [-13.21, -1.72, 43.31], [-15.16, 2.48, 43.31], [-14.18, 0.38, 41.68], [-9.9, 2.48, 41.68], [-16.32, -0.67, 40.11], [-12.04, 1.43, 40.11], [-11.03, -0.65, 38.48], [-12.99, 3.52, 38.52], [-13.14, -1.77, 36.88], [-8.85, 0.38, 36.86], [-14.44, 0.23, 35.26], [-9.61, 2.63, 35.19], [-12.02, 1.43, 35.33], [-19.44, 0.37, 54.53], [-12.02, 7.01, 54.55], [-18.3, -2.06, 54.56], [-14.0, 5.63, 52.91], [-9.71, 7.73, 52.91], [-8.75, 5.63, 51.25], [-10.67, 9.83, 51.25], [-19.44, 0.38, 49.7], [-2.69, -1.72, 49.7], [-11.85, 6.68, 48.07], [-18.46, -1.72, 48.07], [-13.99, 5.63, 46.51], [-9.71, 7.73, 46.51], [-8.74, 5.63, 44.88], [-10.69, 9.83, 44.88], [-10.88, 4.58, 43.31], [-2.69, -1.72, 43.31], [-11.85, 6.68, 41.68], [-18.46, -1.72, 41.68], [-13.99, 5.63, 40.11], [-9.71, 7.73, 40.11], [-8.77, 5.64, 38.52], [-10.68, 9.82, 38.47], [-10.89, 4.58, 36.88], [-6.58, 6.74, 37.04], [-12.12, 6.58, 35.21], [-18.14, -1.59, 35.26], [-9.69, 7.75, 35.41], [-13.21, -1.73, 54.53], [-5.79, 4.91, 54.55], [-12.07, -4.16, 54.56], [-7.77, 3.53, 52.91], [-14.37, -4.88, 52.91], [-13.41, -6.98, 51.25], [-15.33, -2.77, 51.25], [-13.21, -1.72, 49.7], [-6.6, 6.68, 49.7], [-5.62, 4.58, 48.07], [-12.23, -3.82, 48.07], [-7.76, 3.53, 46.51], [-14.37, -4.87, 46.51], [-13.4, -6.97, 44.88], [-15.35, -2.77, 44.88], [-4.64, 2.48, 43.31], [-6.6, 6.68, 43.31], [-5.62, 4.58, 41.68], [-12.23, -3.82, 41.68], [-7.76, 3.53, 40.11], [-14.37, -4.87, 40.11], [-13.34, -6.95, 38.5], [-15.28, -2.75, 38.53], [-4.57, 2.43, 36.97], [-11.22, -5.94, 36.82], [-6.01, 4.42, 35.51], [-12.02, -3.75, 35.14], [-14.54, -4.84, 34.9]], "relaxed_positions_A": [[-19.55, -1.35, 6.88], [-11.78, -3.91, 7.08], [-10.06, 2.34, 7.21], [-12.85, -0.25, 7.21], [-11.08, -1.68, 8.88], [-8.94, 0.48, 8.98], [-1.07, 1.11, 9.32], [-9.12, 6.82, 10.07], [-17.33, -1.05, 9.98], [-13.31, -2.69, 10.23], [-7.66, 2.67, 10.17], [-11.87, -6.8, 10.42], [-3.66, 1.13, 10.44], [-9.07, 9.4, 11.16], [-9.95, 1.66, 11.58], [-12.19, -0.51, 11.57], [-6.44, 6.67, 13.19], [-10.87, -2.3, 13.27], [-8.2, 0.28, 13.27], [-9.22, 4.11, 13.39], [-14.66, -1.14, 13.39], [-5.43, 2.95, 13.51], [-13.64, -4.98, 13.51], [-1.37, 1.42, 13.59], [-15.39, -3.61, 15.22], [-6.73, 4.75, 15.22], [-4.0, 4.15, 15.62], [-16.93, -1.55, 16.37], [-8.73, 6.36, 16.37], [-13.16, -2.55, 16.54], [-7.87, 2.55, 16.54], [-4.09, 1.55, 16.72], [-12.3, -6.36, 16.72], [-17.02, -4.15, 17.46], [-5.63, 3.61, 17.87], [-14.29, -4.75, 17.87], [-19.65, -1.42, 19.49], [-15.6, -2.95, 19.57], [-7.38, 4.98, 19.57], [-11.8, -4.11, 19.69], [-6.36, 1.14, 19.69], [-10.15, 2.3, 19.81], [-12.82, -0.28, 19.81], [-3.7, 3.83, 19.89], [-11.08, -1.64, 21.52], [-8.85, 0.51, 21.52], [-1.06, 1.1, 21.92], [-9.15, 6.81, 22.66], [-17.36, -1.11, 22.66], [-13.31, -2.7, 22.84], [-7.71, 2.7, 22.84], [-11.87, -6.81, 23.02], [-3.66, 1.11, 23.02], [-19.96, -1.1, 23.76], [-9.95, 1.64, 24.16], [-12.18, -0.51, 24.16], [-6.44, 6.67, 25.79], [-10.87, -2.3, 25.87], [-8.2, 0.28, 25.87], [-9.22, 4.11, 25.99], [-14.66, -1.14, 25.99], [-5.43, 2.95, 26.11], [-13.64, -4.98, 26.11], [-1.37, 1.42, 26.19], [-15.38, -3.62, 27.83], [-6.74, 4.75, 27.81], [-4.01, 4.13, 28.2], [-16.91, -1.56, 29.03], [-8.73, 6.38, 28.96], [-13.11, -2.59, 29.24], [-7.87, 2.56, 29.14], [-4.1, 1.54, 29.32], [-12.27, -6.35, 29.34], [-6.13, 6.32, 30.05], [-5.63, 3.59, 30.48], [-14.36, -4.81, 30.4], [-15.46, -2.99, 32.23], [-7.4, 4.98, 32.16], [-6.61, 1.25, 32.32], [-14.42, -6.79, 32.4], [-9.03, -1.35, 6.88], [-11.4, 6.6, 7.08], [-10.44, -8.16, 7.21], [-2.34, -0.25, 7.21], [-10.7, 8.82, 8.88], [-19.45, 0.48, 8.98], [-11.59, 1.11, 9.32], [-9.5, -3.69, 10.07], [-6.82, -1.05, 9.98], [-2.8, -2.69, 10.23], [-18.18, 2.67, 10.17], [-11.49, 3.7, 10.42], [-14.17, 1.13, 10.44], [-9.45, -1.11, 11.16], [-10.33, -8.85, 11.58], [-1.67, -0.51, 11.57], [-6.82, -3.83, 13.19], [-10.49, 8.2, 13.27], [-18.71, 0.28, 13.27], [-9.6, -6.4, 13.39], [-4.15, -1.14, 13.39], [-15.94, 2.95, 13.51], [-13.26, 5.53, 13.51], [-11.88, 1.42, 13.59], [-4.88, -3.61, 15.22], [-7.11, -5.76, 15.22], [-14.51, 4.15, 15.62], [-6.42, -1.55, 16.37], [-9.11, -4.14, 16.37], [-2.65, -2.55, 16.54], [-8.25, -7.95, 16.54], [-14.6, 1.55, 16.72], [-11.92, 4.14, 16.72], [-6.51, -4.15, 17.46], [-16.14, 3.61, 17.87], [-13.91, 5.76, 17.87], [-9.14, -1.42, 19.49], [-5.09, -2.95, 19.57], [-7.76, -5.53, 19.57], [-11.42, 6.4, 19.69], [-16.87, 1.14, 19.69], [-10.53, -8.2, 19.81], [-2.31, -0.28, 19.81], [-14.21, 3.83, 19.89], [-10.7, 8.86, 21.52], [-19.36, 0.51, 21.52], [-11.58, 1.1, 21.92], [-9.53, -3.7, 22.66], [-6.85, -1.11, 22.66], [-2.8, -2.7, 22.84], [-8.09, -7.8, 22.84], [-11.49, 3.7, 23.02], [-14.17, 1.11, 23.02], [-9.45, -1.1, 23.76], [-10.33, -8.86, 24.16], [-1.66, -0.51, 24.16], [-6.82, -3.83, 25.79], [-10.49, 8.2, 25.87], [-18.71, 0.28, 25.87], [-9.6, -6.4, 25.99], [-4.15, -1.14, 25.99], [-15.94, 2.95, 26.11], [-13.26, 5.53, 26.11], [-11.88, 1.42, 26.19], [-4.88, -3.59, 27.81], [-7.14, -5.74, 27.8], [-14.55, 4.15, 28.21], [-6.4, -1.5, 28.95], [-9.13, -4.06, 28.88], [-12.73, 7.95, 29.22], [-8.29, -7.9, 29.17], [-14.67, 1.59, 29.38], [-11.93, 4.18, 29.39], [-6.54, -4.09, 30.01], [-16.2, 3.68, 30.5], [-14.02, 5.76, 30.4], [-5.02, -2.91, 32.18], [-7.94, -5.35, 32.09], [-17.05, 1.52, 32.48], [-14.15, 3.9, 32.44], [-6.96, -3.83, 54.58], [-10.42, -7.69, 54.6], [-15.95, 4.24, 54.61], [-1.51, 1.43, 52.96], [-8.12, -6.97, 52.97], [-17.29, 1.43, 51.31], [-9.08, -4.87, 51.31], [-6.95, -3.82, 49.76], [-11.23, -5.92, 49.76], [-10.26, -8.02, 48.13], [-16.11, 4.58, 48.13], [-1.51, 1.43, 46.56], [-8.12, -6.97, 46.56], [-17.27, 1.43, 44.93], [-9.09, -4.87, 44.93], [-19.41, 0.38, 43.36], [-11.23, -5.92, 43.36], [-10.26, -8.02, 41.74], [-16.11, 4.58, 41.74], [-1.51, 1.43, 40.17], [-8.12, -6.97, 40.17], [-17.32, 1.4, 38.56], [-9.12, -4.87, 38.54], [-19.45, 0.41, 36.89], [-15.12, 2.41, 37.05], [-10.46, -8.13, 35.12], [-15.79, 4.73, 35.53], [-7.86, -7.25, 34.79], [-4.63, 2.48, 54.58], [-8.09, -1.39, 54.6], [-3.49, 0.04, 54.61], [-10.07, -2.77, 52.96], [-5.79, -0.67, 52.97], [-4.83, -2.77, 51.31], [-6.75, 1.43, 51.31], [-4.62, 2.48, 49.76], [-8.9, 0.38, 49.76], [-7.93, -1.72, 48.13], [-3.65, 0.38, 48.13], [-10.07, -2.77, 46.56], [-5.79, -0.67, 46.56], [-4.81, -2.77, 44.93], [-6.76, 1.43, 44.93], [-6.95, -3.82, 43.36], [-8.9, 0.38, 43.36], [-7.93, -1.72, 41.74], [-3.65, 0.38, 41.74], [-10.07, -2.77, 40.17], [-5.79, -0.67, 40.17], [-4.82, -2.76, 38.55], [-6.77, 1.41, 38.55], [-7.02, -3.72, 36.97], [-2.71, -1.69, 36.93], [-8.16, -1.8, 35.15], [-3.3, 0.54, 35.23], [-5.83, -0.37, 34.71], [-10.86, 4.58, 54.58], [-14.33, 0.71, 54.6], [-9.72, 2.14, 54.61], [-16.31, -0.67, 52.96], [-12.02, 1.43, 52.97], [-11.06, -0.67, 51.31], [-12.98, 3.54, 51.31], [-10.85, 4.58, 49.76], [-15.13, 2.48, 49.76], [-14.16, 0.38, 48.13], [-9.88, 2.48, 48.13], [-16.3, -0.67, 46.56], [-12.02, 1.43, 46.56], [-11.04, -0.67, 44.93], [-12.99, 3.53, 44.93], [-13.18, -1.72, 43.36], [-15.13, 2.48, 43.36], [-14.16, 0.38, 41.74], [-9.88, 2.48, 41.74], [-16.3, -0.67, 40.17], [-12.02, 1.43, 40.17], [-11.02, -0.66, 38.52], [-12.97, 3.53, 38.56], [-13.14, -1.75, 36.92], [-8.88, 0.39, 36.89], [-14.44, 0.23, 35.24], [-9.6, 2.64, 35.16], [-12.02, 1.43, 35.18], [-19.42, 0.38, 54.58], [-12.0, 7.02, 54.6], [-18.28, -2.06, 54.61], [-13.98, 5.63, 52.96], [-9.69, 7.73, 52.97], [-8.73, 5.63, 51.31], [-10.65, 9.84, 51.31], [-19.41, 0.38, 49.76], [-2.67, -1.72, 49.76], [-11.83, 6.69, 48.13], [-18.44, -1.72, 48.13], [-13.97, 5.63, 46.56], [-9.69, 7.73, 46.56], [-8.71, 5.63, 44.93], [-10.66, 9.84, 44.93], [-10.85, 4.58, 43.36], [-2.67, -1.72, 43.36], [-11.83, 6.69, 41.74], [-18.44, -1.72, 41.74], [-13.97, 5.63, 40.17], [-9.69, 7.73, 40.17], [-8.78, 5.63, 38.57], [-10.66, 9.83, 38.52], [-10.88, 4.58, 36.9], [-6.62, 6.75, 37.08], [-12.13, 6.57, 35.19], [-18.14, -1.61, 35.23], [-9.69, 7.74, 35.19], [-13.19, -1.72, 54.58], [-5.76, 4.91, 54.6], [-12.05, -4.16, 54.61], [-7.74, 3.53, 52.96], [-14.35, -4.87, 52.97], [-13.39, -6.98, 51.31], [-15.31, -2.77, 51.31], [-13.18, -1.72, 49.76], [-6.57, 6.68, 49.76], [-5.6, 4.58, 48.13], [-12.21, -3.82, 48.13], [-7.74, 3.53, 46.56], [-14.35, -4.87, 46.56], [-13.37, -6.97, 44.93], [-15.32, -2.77, 44.93], [-4.62, 2.48, 43.36], [-6.57, 6.68, 43.36], [-5.6, 4.58, 41.74], [-12.21, -3.82, 41.74], [-7.74, 3.53, 40.17], [-14.35, -4.87, 40.17], [-13.32, -6.95, 38.54], [-15.28, -2.75, 38.56], [-4.57, 2.42, 37.03], [-11.19, -5.95, 36.86], [-6.01, 4.41, 35.54], [-12.02, -3.75, 35.14], [-14.52, -4.86, 35.14]], "largest_force_eV_per_A": 0.039}, "notes_on_the_results": {"warnings": ["Ta₃I₇'s bare levels, and so the dipole, are those of its partly filled plane, and may be far from a real surface's. So may the line-up, where the crystals hardly bond.", "InSb's bare levels, and so the dipole, are those of its partly filled plane, and may be far from a real surface's. So may the line-up, where the crystals hardly bond.", "r²SCAN inverts InSb's bands, at least with spin–orbit coupling, so its shifts are those of its p and s levels at Γ, which were told apart once beforehand. Its edges are less sure for that.", "The joined cell has rearranged, moving an atom of In in InSb by 1.4 Å, and another search could end elsewhere.", "Alone, the slab of InSb has rearranged, moving an atom of In by 1.4 Å, much as in the joined cell. Its bare levels are that slab's, and the work is measured against it."]}, "run_times": ["structure search with the learned potential PET-MAD and D3 (300 atoms): 378 s on 16 vCPUs (Intel Xeon).", "r²SCAN+rVV10 potentials and edges of a bulk crystal in our DFT code, 2 runs (2 to 40 atoms): 5 to 30 s each on 16 vCPUs (AMD EPYC, Intel Xeon).", "HSE06 band edges of a bulk crystal in our DFT code (40 atoms): 36 s on 60 vCPUs (AMD EPYC).", "HSE06 band edges of a bulk crystal in our DFT code (2 atoms): 6 s on 16 vCPUs (AMD EPYC).", "r²SCAN+rVV10 relaxation of a slab in our DFT code, 3 runs (300 atoms): 1,530 to 4,004 s each on 60 vCPUs (Intel Xeon).", "r²SCAN+rVV10 single point of a slab in our DFT code, 2 runs (300 atoms): 676 to 722 s each on 60 vCPUs (Intel Xeon).", "r²SCAN+rVV10 relaxation of a slab in our DFT code, 3 runs (140 to 160 atoms): 971 to 1,181 s each on 16 vCPUs (Intel Xeon).", "r²SCAN+rVV10 single point of a slab in our DFT code, 3 runs (140 to 160 atoms): 194 to 526 s each on 16 vCPUs (Intel Xeon)."]}